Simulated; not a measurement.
{"material": "P2₁/m HfSe₃(001) on Cmcm Ta₃N₅(001)", "family": "junctions of semiconductors and insulators", "design": {"substrate": "Ta3N5", "film": "HfSe3", "fit": 1}, "method": "One abrupt interface between two stoichiometric slabs in vacuum, at 0 K, with the film strained to the substrate. Indices are on the axes of each space group's standard setting. Each crystal was relaxed beforehand in r²SCAN+rVV10 in VASP. The learned potential PET-MAD ranked its faces and endings, and with D3 chose the arrangement, and but for magnetic metals and some other magnets set the film's thinning and inner displacements and each slab's far face, which DFT holds as they are. r²SCAN+rVV10 in our DFT code (PAW, 480 eV, dipole correction) relaxed up to 6 Å on each side of the interface, and the same atoms of each slab alone, for up to three pairs of endings. The values are those of the pair with the highest work of separation less the cost of its two cuts, which is the potential's less what the bare slabs gain in DFT. Band edges are those of the unstrained bulk crystals in HSE06, plus any spin–orbit shift from r²SCAN in VASP, lined up by the atoms' potentials in each slab's middle, and followed to the interface along any field there.", "check_against_measurements": {"summary": "The valence offsets were compared with published measurements on 103 pairs, whatever face was measured, and the conduction offsets on 40, many of them derived from measured gaps. They were 0.91 and 0.93 eV off (root mean square). Half of the valence offsets were within 0.38 eV, but 19 missed by over 1 eV, and the worst by 3.9 eV. Sorted afterwards, those with a face that is said to be made neutral by a partly filled plane, or with a warning of a field, did no better than predicting no change, and those with a gap of over 6 eV were about 1.2 eV off. The work and the dipole are unchecked. About a fifth of the library was added after this comparison: most of its magnets, ordered alloys and semimetals, every crystal of over 24 atoms, and those with Pr, Nd or a noble gas.", "properties": {"valence offset": {"bar": "missed, with a mean error in a change of 0.92 eV, against a bar of 0.35 and 1.76 for predicting no change", "least_change_taken_as_resolved": "0.95 eV"}, "conduction offset": {"bar": "missed, with a mean error in a change of 0.70 eV, against a bar of 0.35 and 1.42 for predicting no change", "least_change_taken_as_resolved": "0.95 eV"}}}, "known_limit": "Our DFT code often warns that a k-mesh, which is shifted off Γ, lacks the crystal's symmetry. For 107 bulk crystals with that warning, the HSE06 gaps were within 0.1 eV of VASP's. Its effect on the slabs is untested.", "warnings": ["Nothing tests how far the two crystals would react in time, or whether this interface could be grown. Other faces, endings or oxygen contents can give very different values."], "caution": "Some of these results are doubtful; see the notes after them.", "substrate": {"formula": "Ta3N5", "space_group": "Cmcm", "lattice_lengths_A": [3.874, 10.24, 10.272], "face": "(001)", "cells_in_the_ending": 1, "outer_planes_before_relaxing": "TaN, N at 0.6 Å, TaN at 2.0 Å", "on_the_relaxed_bare_face": "each element's outermost atom lies at a depth of 0.0 Å for N and 0.2 Å for Ta", "hse06_gap_eV": 2.24, "r2scan_rvv10_gap_without_spin_orbit_coupling_eV": 1.58, "spin_orbit_coupling_included": true, "bare_ionisation_energy_eV": 5.39, "bare_electron_affinity_eV": 3.15}, "film": {"formula": "HfSe3", "space_group": "P2_1/m", "lattice_lengths_A": [5.377, 3.723, 9.495], "face": "(001)", "cells_in_the_ending": 1, "outer_planes_before_relaxing": "Se₂, Hf at 1.6 Å, Se at 2.6 Å", "on_the_relaxed_bare_face": "each element's outermost atom lies at a depth of 0.0 Å for Se and 1.7 Å for Hf", "note": "The lattice lengths are the unstrained crystal's, and the bare levels the strained film's.", "hse06_gap_eV": 0.83, "r2scan_rvv10_gap_without_spin_orbit_coupling_eV": 0.45, "spin_orbit_coupling_included": true, "bare_ionisation_energy_eV": 5.75, "bare_electron_affinity_eV": 4.92}, "fit": "2 cells of HfSe₃(001) on 2 of Ta₃N₅(001), with [010] along [100], in 39.7 Å² and 128 atoms; the film is strained by +4.1% and −4.8% in the plane and −0.6% along its normal", "values": {"valence_offset_eV": -0.85, "conduction_offset_eV": -2.25, "work_of_separation_J_per_m2": 0.51, "shortest_distance_across_A": 2.94, "interface_dipole_eV": -0.49, "alignment": "a broken gap (type III), with the lower conduction edge in HfSe₃ and the higher valence edge in Ta₃N₅"}, "standard_errors": {"valence_offset_eV": 0.2, "conduction_offset_eV": 0.2, "interface_dipole_eV": 0.2}, "definitions": {"valence_offset_eV": "The film's valence edge less the substrate's.", "conduction_offset_eV": "The film's conduction edge less the substrate's.", "work_of_separation_J_per_m2": "The energy to part the interface into two relaxed slabs, with the film still strained.", "shortest_distance_across_A": "The shortest distance between an atom of the substrate and one of the film.", "interface_dipole_eV": "How far joining raises the film's levels against the substrate's, from where a common vacuum level puts them.", "standard_errors": "Rough allowances for tied endings, a field in a slab, charge in r²SCAN's bands or a semimetal's gap on the k-mesh. They aren't statistical, and leave out the method's own error."}, "search": ["the learned potential PET-MAD, with D3's dispersion, relaxed 32 placings, and has a work of separation of 0.90 J/m² for this one", "Ta₃N₅ ends, before relaxing and in one cell of its face, in TaN, N at 0.6 Å, TaN at 2.0 Å", "HfSe₃ ends, before relaxing and in one cell of its face, in Se₂, Hf at 1.6 Å, Se at 2.6 Å"], "other_endings": [], "bonding": "shortest distance across 2.94 Å (Se–Ta, the film's atom first); contacts within 1.17 times their covalent radii and 0.7 Å of both atoms' shortest: Se–Ta 5.0 per nm² at 2.94 Å", "structure": {"cell_A": [[3.874, 0.0, 0.0], [0.0, 10.24, 0.0], [0.0, 0.0, 67.2]], "symbols": "Ta N N Ta N N N Ta Ta N N Ta N N N Ta Ta N N Ta N N N Ta Ta N N Ta N N N Ta Ta N N Ta N N N Ta Ta N N Ta N N N Ta Ta N N Ta N N N Ta Ta N N Ta N N N Ta Ta N N Ta N N N Ta Ta N N Ta N N N Ta Se Se Hf Se Se Hf Se Se Se Se Hf Se Se Hf Se Se Se Se Hf Se Se Hf Se Se Se Se Hf Se Se Hf Se Se Se Se Hf Se Se Hf Se Se Se Se Hf Se Se Hf Se Se", "substrate_atoms": 80, "positions_from_the_learned_potential_A": [[3.87, 1.46, 7.93], [1.93, 2.02, 7.67], [1.94, 4.82, 8.39], [1.94, 3.24, 9.49], [3.87, 2.51, 9.6], [1.94, 4.66, 11.0], [1.94, 1.99, 11.41], [0.0, 1.38, 11.6], [1.94, 3.75, 12.82], [0.0, 3.16, 12.96], [0.0, 0.48, 13.42], [0.0, 2.02, 14.77], [1.94, 2.69, 14.77], [0.0, 0.48, 16.11], [0.0, 3.16, 16.58], [1.94, 3.75, 16.72], [3.87, 1.37, 17.95], [1.94, 1.96, 18.09], [1.94, 4.64, 18.56], [1.94, 3.1, 19.9], [0.0, 2.43, 19.9], [1.94, 4.64, 21.25], [1.94, 1.96, 21.72], [3.87, 1.37, 21.86], [1.94, 3.75, 23.09], [0.0, 3.16, 23.23], [0.0, 0.48, 23.7], [0.0, 2.02, 25.04], [1.94, 2.69, 25.04], [0.0, 0.48, 26.38], [0.0, 3.16, 26.85], [1.94, 3.75, 26.99], [3.86, 1.36, 28.23], [1.91, 1.97, 28.37], [1.92, 4.64, 28.8], [1.88, 3.16, 30.31], [3.81, 2.45, 30.2], [1.96, 4.74, 31.42], [1.83, 1.94, 32.0], [3.8, 1.36, 31.93], [1.93, 6.58, 7.93], [3.87, 7.14, 7.67], [3.87, 9.94, 8.39], [3.87, 8.36, 9.49], [1.94, 7.63, 9.6], [0.0, 9.78, 11.0], [3.87, 7.11, 11.41], [1.94, 6.5, 11.6], [0.0, 8.87, 12.82], [1.94, 8.28, 12.96], [1.94, 5.6, 13.42], [1.94, 7.14, 14.77], [0.0, 7.81, 14.77], [1.94, 5.6, 16.11], [1.94, 8.28, 16.58], [0.0, 8.87, 16.72], [1.94, 6.49, 17.95], [0.0, 7.08, 18.09], [3.87, 9.76, 18.56], [3.87, 8.22, 19.9], [1.94, 7.55, 19.9], [3.87, 9.76, 21.25], [0.0, 7.08, 21.72], [1.94, 6.49, 21.86], [0.0, 8.87, 23.09], [1.94, 8.28, 23.23], [1.94, 5.6, 23.7], [1.94, 7.14, 25.04], [0.0, 7.81, 25.04], [1.94, 5.6, 26.38], [1.94, 8.28, 26.85], [0.0, 8.87, 26.99], [1.96, 6.48, 28.23], [0.03, 7.09, 28.38], [0.03, 9.76, 28.8], [0.06, 8.28, 30.31], [2.01, 7.57, 30.2], [3.85, 9.86, 31.42], [0.1, 7.06, 32.0], [2.02, 6.48, 31.93], [0.96, 0.67, 59.47], [0.97, 3.41, 59.53], [2.9, 4.59, 57.95], [2.9, 2.03, 56.87], [0.96, 4.58, 56.0], [0.97, 2.02, 54.92], [2.9, 3.19, 53.36], [2.91, 0.84, 53.36], [0.96, 4.59, 50.12], [0.98, 2.25, 50.16], [2.9, 3.4, 48.58], [2.9, 0.85, 47.51], [0.97, 3.41, 46.63], [0.97, 0.85, 45.57], [2.9, 2.02, 44.0], [2.91, 4.79, 44.0], [0.96, 3.42, 40.76], [0.98, 1.07, 40.8], [2.9, 2.23, 39.22], [2.88, 4.79, 38.13], [1.0, 2.22, 37.28], [0.91, 4.77, 36.18], [3.13, 1.0, 34.66], [2.95, 3.57, 34.65], [0.96, 5.79, 59.47], [0.97, 8.53, 59.53], [2.9, 9.71, 57.95], [2.9, 7.15, 56.87], [0.96, 9.7, 56.0], [0.97, 7.14, 54.92], [2.9, 8.31, 53.36], [2.91, 5.96, 53.36], [0.96, 9.71, 50.12], [0.98, 7.37, 50.16], [2.9, 8.53, 48.58], [2.9, 5.97, 47.51], [0.97, 8.53, 46.63], [0.97, 5.97, 45.57], [2.9, 7.14, 44.0], [2.91, 9.91, 44.0], [0.96, 8.54, 40.76], [0.98, 6.19, 40.8], [2.9, 7.35, 39.22], [2.93, 9.91, 38.13], [0.93, 7.34, 37.28], [1.02, 9.89, 36.18], [2.68, 6.12, 34.66], [2.85, 8.69, 34.65]], "relaxed_positions_A": [[3.87, 1.46, 7.93], [1.93, 2.02, 7.67], [1.94, 4.82, 8.39], [1.94, 3.24, 9.49], [3.87, 2.51, 9.6], [1.94, 4.66, 11.0], [1.94, 1.99, 11.41], [0.0, 1.38, 11.6], [1.94, 3.75, 12.82], [0.0, 3.16, 12.96], [0.0, 0.48, 13.42], [0.0, 2.02, 14.77], [1.94, 2.69, 14.77], [0.0, 0.48, 16.11], [0.0, 3.16, 16.58], [1.94, 3.75, 16.72], [3.87, 1.37, 17.95], [1.94, 1.96, 18.09], [1.94, 4.64, 18.56], [1.94, 3.1, 19.9], [0.0, 2.43, 19.9], [1.94, 4.64, 21.25], [1.94, 1.96, 21.72], [3.87, 1.37, 21.86], [1.94, 3.75, 23.09], [0.0, 3.16, 23.23], [0.0, 0.48, 23.7], [0.0, 2.02, 25.04], [1.94, 2.69, 25.04], [0.0, 0.48, 26.38], [0.0, 3.16, 26.85], [1.94, 3.75, 26.99], [3.86, 1.39, 28.2], [1.92, 1.98, 28.39], [1.92, 4.65, 28.81], [1.9, 3.21, 30.27], [3.83, 2.48, 30.19], [1.95, 4.77, 31.45], [1.86, 2.0, 32.04], [3.82, 1.42, 31.88], [1.93, 6.58, 7.93], [3.87, 7.14, 7.67], [3.87, 9.94, 8.39], [3.87, 8.36, 9.49], [1.94, 7.63, 9.6], [0.0, 9.78, 11.0], [3.87, 7.11, 11.41], [1.94, 6.5, 11.6], [0.0, 8.87, 12.82], [1.94, 8.28, 12.96], [1.94, 5.6, 13.42], [1.94, 7.14, 14.77], [0.0, 7.81, 14.77], [1.94, 5.6, 16.11], [1.94, 8.28, 16.58], [0.0, 8.87, 16.72], [1.94, 6.49, 17.95], [0.0, 7.08, 18.09], [3.87, 9.76, 18.56], [3.87, 8.22, 19.9], [1.94, 7.55, 19.9], [3.87, 9.76, 21.25], [0.0, 7.08, 21.72], [1.94, 6.49, 21.86], [0.0, 8.87, 23.09], [1.94, 8.28, 23.23], [1.94, 5.6, 23.7], [1.94, 7.14, 25.04], [0.0, 7.81, 25.04], [1.94, 5.6, 26.38], [1.94, 8.28, 26.85], [0.0, 8.87, 26.99], [1.95, 6.51, 28.2], [0.02, 7.1, 28.39], [0.02, 9.77, 28.81], [0.04, 8.33, 30.27], [1.98, 7.6, 30.19], [3.86, 9.89, 31.45], [0.07, 7.12, 32.04], [1.99, 6.54, 31.89], [0.96, 0.69, 59.61], [0.97, 3.44, 59.67], [2.9, 4.61, 58.09], [2.9, 2.05, 57.01], [0.96, 4.6, 56.14], [0.97, 2.04, 55.06], [2.9, 3.21, 53.5], [2.91, 0.87, 53.5], [0.95, 4.62, 50.26], [0.98, 2.27, 50.3], [2.9, 3.43, 48.72], [2.9, 0.87, 47.65], [0.96, 3.43, 46.77], [0.97, 0.87, 45.71], [2.9, 2.04, 44.14], [2.91, 4.82, 44.14], [0.95, 3.44, 40.9], [0.98, 1.1, 40.94], [2.9, 2.26, 39.36], [2.87, 4.82, 38.29], [0.99, 2.25, 37.41], [0.9, 4.81, 36.35], [3.14, 0.89, 34.69], [2.89, 3.62, 34.83], [0.96, 5.81, 59.61], [0.97, 8.56, 59.67], [2.9, 9.73, 58.09], [2.9, 7.17, 57.01], [0.96, 9.72, 56.14], [0.97, 7.16, 55.06], [2.9, 8.33, 53.5], [2.91, 5.99, 53.5], [0.95, 9.74, 50.26], [0.98, 7.39, 50.3], [2.9, 8.55, 48.72], [2.9, 5.99, 47.65], [0.96, 8.55, 46.77], [0.97, 5.99, 45.71], [2.9, 7.16, 44.14], [2.91, 9.94, 44.14], [0.95, 8.56, 40.9], [0.98, 6.22, 40.94], [2.9, 7.38, 39.36], [2.94, 9.94, 38.29], [0.94, 7.37, 37.41], [1.03, 9.93, 36.35], [2.67, 6.01, 34.69], [2.91, 8.74, 34.83]], "largest_force_eV_per_A": 0.075}, "notes_on_the_results": {"warnings": ["In r²SCAN's narrower gaps the two crystals' bands overlap, so charge that passes between them may make the offsets too small."]}, "run_times": ["structure search with the learned potential PET-MAD and D3 (128 atoms): 257 s on 16 vCPUs (AMD EPYC).", "r²SCAN+rVV10 potentials and edges of a bulk crystal in our DFT code, 2 runs (8 to 16 atoms): 6 s each on 16 vCPUs (AMD EPYC).", "HSE06 band edges of a bulk crystal in our DFT code, 2 runs (8 to 16 atoms): 13 to 15 s each on 16 vCPUs (AMD EPYC).", "r²SCAN+rVV10 relaxation of a slab in our DFT code, 3 runs (48 to 128 atoms): 68 to 664 s each on 16 vCPUs (AMD EPYC).", "r²SCAN+rVV10 single point of a slab in our DFT code, 3 runs (48 to 128 atoms): 39 to 500 s each on 16 vCPUs (AMD EPYC, Intel Xeon)."]}